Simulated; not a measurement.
{"property": "ideal compressive strength", "host": "Ru", "host_structure": "fcc", "load": "compression along [1 1 0]", "series": ["Ideal strengths of fcc Ru", "The ideal strength of fcc crystals in compression along [1 1 0]"], "definition": "The crystal is shortened along [1 1 0], which is z, with its atoms and the other five stresses relaxed. The stress and strain along z count as positive in compression. The x axis is along [0 0 1]. The ideal strength is the first peak of the true stress against the engineering strain, along a path that keeps the cell's periodicity and the symmetry that the load leaves. It is an upper bound for a crystal with no defects, and real ones usually fail far below it.", "method": "r²SCAN, PBEsol and RPBE each relaxed the crystal and followed its own path, in VASP 6.6.1 (a patched build), in a cell of 1 atom with 19,683 k-points and Methfessel–Paxton smearing of 0.16 eV. All values are from plane waves to 600 eV and the PAW dataset Ru_sv_GW. Stresses were corrected for the basis's Pulay stress. An optimiser of ours relaxed whatever the load's symmetry leaves free, until what was left should change the stress by about 1% or 0.02 GPa, though a point, even the peak, can be some 6% high where the crystal is about to give way. The highest point was then nudged, within that symmetry, and relaxed again more tightly. A fall of under 2% or 0.12 GPa isn't counted as a peak. The peak is the highest calculated point, so its strain can be off by half a step, and its stress can be about 2% low. The runs had no spin, and at the highest stress a start from parallel moments found no lower state. r²SCAN's path was tested near its highest stress, and further back if it was unstable there. The test took the phonons by finite displacements (Phonopy), at the 32 wavevectors of a supercell of 32 atoms with 216 k-points, and long waves in every direction from the elastic constants under that stress. It misses instabilities at other wavevectors, and any that has healed by that strain. Wavevectors are in the conventional cell's reciprocal vectors. There is no spin–orbit coupling, zero-point motion or temperature.", "known_errors": "Values of this sort haven't been checked against measurements. In a sample of cases, a finer k-mesh with less smearing moved most peaks by under 1%, but several metals' by up to 7%. Where a curve pauses, the mesh can also decide whether that pause counts as the first peak, and so change the value severalfold. Single points in a second code, our DFT code, on the same structures gave most peak stresses within 2%, and all over 1 GPa within 6%. A metal's first slope is less certain than its peak. ", "doubts": ["Some of these results are doubtful; see the notes after them."], "peak_stress_GPa": {"r2SCAN": 114.5, "PBEsol": null, "RPBE": null}, "agreement": "Fewer than two methods gave a value.", "strain_at_the_peak_percent": {"r2SCAN": 14.7, "PBEsol": null, "RPBE": null}, "how_the_path_ends": {"r2SCAN": "The stress passes through a smooth peak.", "PBEsol": "The stress hadn't clearly fallen at a strain of 30.0%, where the path was ended. Its highest was 395.1 GPa.", "RPBE": "The stress hadn't clearly fallen at a strain of 30.0%, where the path was ended. Its highest was 335.1 GPa."}, "earlier_instability": "In r²SCAN the path becomes unstable at about 7.5% strain and 52.5 GPa, which is 46% of its highest stress, by a soft phonon at q = (0.5, 0.5, -0.5). Beyond that the crystal would leave this path. It may fail there, or turn into a less symmetric form that carries more, which wasn't followed.", "peak_stress_over_modulus_under_this_load_r2SCAN": 0.225, "unstrained_crystal": {"space_group": "Fm-3m (225)", "conventional_cell_to_which_the_indices_refer": {"r2SCAN": {"a_ang": 3.785}, "PBEsol": {"a_ang": 3.769}, "RPBE": {"a_ang": 3.829}}, "modulus_under_this_load_from_the_elastic_constants_r2SCAN_GPa": 509, "the_same_from_a_parabola_through_the_path's_first_three_points_r2SCAN_GPa": 508, "structure_r2SCAN": {"cell_ang": [[1.892, -1.338, 1.338], [1.892, 1.338, 1.338], [0.0, 0.0, 2.676]], "atoms_ang": ["Ru 0.000 0.000 0.000"]}}, "path_r2SCAN": {"columns": ["strain_percent", "stress_GPa", "energy_meV_per_atom", "volume_change_percent", "strain_along_x_percent", "strain_along_y_percent", "the_Ru–Ru_bond_that_stretches_most_ang"], "rows": ["0.0 | 0.0 | 0.0 | 0.0 | 0.0 | 0.0 | 2.676", "0.8 | 4.2 | 1.5 | -0.4 | 0.4 | 0.0 | 2.676", "2.0 | 11.1 | 9.3 | -1.0 | 1.0 | 0.0 | 2.676", "4.0 | 23.8 | 38.9 | -2.0 | 2.2 | -0.1 | 2.679", "6.0 | 39.1 | 93.4 | -3.0 | 3.3 | -0.1 | 2.681", "8.0 | 56.8 | 177.0 | -4.0 | 4.2 | 0.1 | 2.683", "10.0 | 75.3 | 293.6 | -4.8 | 5.6 | 0.2 | 2.691", "12.0 | 94.5 | 446.1 | -5.3 | 7.0 | 0.5 | 2.702", "14.0 | 112.9 | 636.0 | -5.5 | 8.8 | 1.0 | 2.719", "14.7 | 114.5 | 712.3 | -4.9 | 10.2 | 1.3 | 2.736", "15.4 | 113.7 | 781.6 | -4.3 | 11.4 | 1.5 | 2.752", "16.0 | 109.8 | 850.1 | -3.2 | 13.1 | 1.9 | 2.775"]}, "tests_of_stability_r2SCAN": {"columns": ["strain_percent", "lowest_phonon", "stiffness_of_the_softest_long_wave_GPa"], "rows": ["4.0 | 2.91 THz at q = (0.5, 0.5, -0.5) | 118.0", "6.0 | 1.99 THz at q = (0.5, 0.5, -0.5) | 118.4", "8.0 | 1.12i THz at q = (0.5, 0.5, -0.5) | 113.6", "14.0 | 5.05i THz at q = (0.5, 0.5, -0.5) | 39.8"]}, "path_PBEsol_strain_percent_and_stress_GPa": "0.0 0.0; 0.8 4.3; 2.0 11.3; 4.0 24.6; 6.0 40.6; 8.0 58.9; 10.0 78.3; 12.0 98.7; 14.0 119.0; 15.0 122.5; 15.5 123.1; 16.0 121.6; 18.0 131.7; 20.0 155.9; 22.0 187.0; 24.0 225.3; 26.0 271.7; 28.0 325.1; 30.0 395.1", "path_RPBE_strain_percent_and_stress_GPa": "0.0 -0.01; 0.8 3.77; 2.0 9.92; 4.0 21.5; 6.0 35.3; 8.0 51.3; 10.0 68.2; 12.0 86.0; 14.0 103.4; 15.0 105.6; 16.0 103.5; 17.0 105.1; 18.0 112.3; 20.0 132.4; 22.0 160.2; 24.0 194.2; 26.0 232.5; 28.0 274.7; 30.0 335.1", "at_the_highest_stress_r2SCAN": {"space_group": "Immm (71)", "stresses_xx_yy_zz_yz_xz_xy_GPa_tension_positive": [-0.01, 0.03, -114.5, 0.0, 0.0, 0.0], "bonds_in_the_cell_with_their_lengths_unstrained_and_here_ang": ["4 Ru–Ru: 2.68 to 2.74", "1 Ru–Ru: 2.68 to 2.71", "1 Ru–Ru: 2.68 to 2.28"], "structure": {"cell_ang": [[2.085, -1.355, 1.141], [2.085, 1.355, 1.141], [0.0, 0.0, 2.282]], "atoms_ang": ["Ru 0.000 0.000 0.000"]}}, "notes_on_the_results": {"doubts": ["In PBEsol the structure changes abruptly, or the stress dips, just past 15.5% strain and 123.1 GPa, so its highest stress may be another form's.", "In RPBE the structure changes abruptly, or the stress dips, just past 15.0% strain and 105.6 GPa, so its highest stress may be another form's."]}, "run_times": ["r²SCAN relaxation of the crystal, in VASP (1 atoms): 188 s on 16 vCPUs (AMD EPYC).", "r²SCAN relaxations along the path, in VASP (1 atoms): 1,108 s on 16 vCPUs (AMD EPYC).", "r²SCAN single point at the peak, and a trial of moments, in VASP (1 atoms): 243 s on 16 vCPUs (AMD EPYC).", "r²SCAN phonons and stiffness of the unstrained crystal, in VASP (32 atoms): 2,394 s on 32 vCPUs (AMD EPYC).", "r²SCAN phonons and stiffness of the strained crystal, in VASP, 4 runs (32 atoms): 3,138 to 7,941 s each on 32 vCPUs (AMD EPYC).", "PBEsol relaxation of the crystal, in VASP (1 atoms): 27 s on 16 vCPUs (AMD EPYC).", "PBEsol relaxations along the path, in VASP (1 atoms): 657 s on 16 vCPUs (AMD EPYC).", "RPBE relaxation of the crystal, in VASP (1 atoms): 34 s on 16 vCPUs (AMD EPYC).", "RPBE relaxations along the path, in VASP (1 atoms): 737 s on 16 vCPUs (AMD EPYC)."]}